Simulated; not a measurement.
{"formula": "VSb2Se4", "space_group": "C2/m", "property": "effective masses", "method": {"name": "r²SCAN+rVV10 without spin–orbit coupling or phonons, as the bare bands' conductivity masses, averaged over each edge's carriers at 300 K", "program": "The DFT code and BoltzTraP2 26.3.1", "known_error": "We have no test on magnets or on bands as narrow as its holes', whose masses depend strongly on the functional, and whose real carriers often hop as small polarons."}, "notes": ["A carrier's mass is the harmonic mean over directions.", "The distance to the next band is the least at one k-point, among the states within 0.1 eV of the edge.", "A density-of-states mass is that of one band with both spins which would hold as many carriers.", "Spin–orbit coupling on its heavy atoms can change the masses markedly.", "The moments are held in their order, which a real crystal may have lost at 300 K. Another order, even of nearly the same energy, can halve or double a heavy mass.", "Coordinates of k are in the reciprocal axes of the conventional cell.", "The remaining notes are on the crystal's structure and ground state.", "Without a U, the gap in r²SCAN+rVV10 of a compound with moments on an open d shell can be several times too narrow.", "r²SCAN+rVV10 can choose the wrong magnetic order, or give one to a crystal that really has none."], "caution": "Some of these results are doubtful; see the notes after them.", "values": {"electron_mass_mₑ": 0.43, "electron_masses_by_direction_mₑ": {"along b": 0.2, "at 11° from the normal to the bc plane": 0.76, "at 11° from c": 1.6}, "electron_density_of_states_mass_mₑ": 0.62, "effective_density_of_conduction_states_at_300_K_per_cm3": 1.2e+19, "conduction_bottom_at": "near k = (0.52, 0, −0.59)", "distance_to_the_next_conduction_band_of_its_spin_eV": 0.06, "distance_to_the_conduction_bottom_of_the_other_spin_eV": 0.07, "hole_mass_mₑ": 3.3, "hole_masses_by_direction_mₑ": {"along b": 2.1, "at 10° from the normal to the bc plane": 3.0, "at 10° from c": 8.7}, "hole_density_of_states_mass_mₑ": 2.4, "effective_density_of_valence_states_at_300_K_per_cm3": 9.1e+19, "valence_top_at": "near k = (0.89, 0, −0.22)", "distance_to_the_next_valence_band_of_its_spin_eV": 0.17, "distance_to_the_valence_top_of_the_other_spin_eV": 0.83}, "structure": {"cell": {"a": 13.001, "b": 3.927, "c": 15.703, "beta": 114.04}, "sites": [["V", "2a", 0, 0, 0], ["V", "2c", 0, 0, 0.5], ["Sb", "4i", 0.2313, 0, 0.3738], ["Sb", "4i", 0.3569, 0, 0.1335], ["Se", "4i", 0.0122, 0, 0.1703], ["Se", "4i", 0.1593, 0, 0.6738], ["Se", "4i", 0.3493, 0, 0.9637], ["Se", "4i", 0.3926, 0, 0.5427]], "relaxed_in": "r²SCAN+rVV10", "starting_structure": "a guess, made by putting other elements into another crystal's structure, and relaxing or resizing it with learned potentials"}, "ground_state": {"method": "r²SCAN+rVV10", "program": "dft", "energy_above_hull_meV_per_atom": 43, "magnetic_order": "ferromagnetic"}, "notes_on_the_results": {"notes": ["HSE06 puts the valence top at zone-boundary point k = (1, 0, 0), so the holes' masses may differ from these.", "The gap of these bands, 0.37 eV, is well under HSE06's, 1.21, but HSE06 can overstate the gaps of such compounds, so either may be the nearer.", "The real crystal may be a metal, without these band edges."]}, "run_times": {"this_property": ["r²SCAN+rVV10 single point with band energies, 6 runs (14 atoms, 120 k-points, spin-polarised): from 24 s (bands at 2 k-points) to 63 s (bands at 320 k-points) on 16 vCPUs (AMD EPYC), summing to 4.8 min.", "BoltzTraP2, band interpolation and Boltzmann transport (14 atoms, 9 bands, 552 irreducible k-points): 10 s on 4 vCPUs (AMD EPYC).", "Together these used 77 vCPU-minutes."]}}